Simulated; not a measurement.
{"formula": "Hf2Co3Cu4", "space_group": "Fmmm", "property": "magnetic ground state among collinear orders", "method": {"name": "r²SCAN", "program": "dft", "known_error": "On metals of V to Ni other than oxides and halides in our tests, it told rightly whether a magnet has a net moment or is an antiferromagnet in 82 of 96, made strong magnets' net moments 14% too large on average, and gave moments to 13 of 22 that have no magnetic order. Its competing phases and elements may have used any of our builds. Put on one zero, their energies agreed within 0.13 meV per atom in nine of ten, but about one magnetic run in fifty ended in another state."}, "notes": ["The moments are spins alone, and a site's is that within a sphere whose radius is about 0.4 of its atom's shortest bond.", "A label such as Co1 counts that element's sites, in the structure's order.", "The values with spin–orbit coupling rest on a further run, with no atom moved and the spins started along c. All the others leave it out.", "Moments that are too large can reverse the polarisation's sign, as they do in iron.", "In our tests r²SCAN made most magnetic metals' net moments too large, a few by over half. A weak moment can be several times too large, and even a large one may not be real."], "caution": "Some of these results are doubtful; see the notes after them.", "values": {"magnetic_order": "ferromagnetic", "kind_of_order_is_decided_in_this_method": true, "net_moment_μB_per_formula_unit": 3.56, "magnetisation_T": 0.35, "site_moments_μB": {"Hf": -0.15, "Co1": 1.47, "Co2": 1.54}, "spin_polarisation_at_fermi_level_percent": -5, "with_spin_orbit": {"sizes_of_spin_moments_μB": {"Hf": 0.15, "Co": 1.5}, "net_spin_moment_μB_per_formula_unit": 3.45}, "without_it_on_the_same_k_points": {"sizes_of_spin_moments_μB": {"Hf": 0.16, "Co": 1.5}, "net_spin_moment_μB_per_formula_unit": 3.44}, "list_of_orders": [{"order": "parallel spins", "energy_meV_per_magnetic_atom": 0}, {"order": "spins opposed in none of the Co2–Co2 pairs at 2.33 Å, none of the Co1–Co2 pairs at 2.36 Å and all of the Co2–Co2 pairs at 6.23 Å", "energy_meV_per_magnetic_atom": 11.0}, {"order": "spins opposed in none of the Co2–Co2 pairs at 2.33 Å, half of the Co1–Co2 pairs at 2.36 Å and none of the Co2–Co2 pairs at 6.23 Å", "energy_meV_per_magnetic_atom": 86}, {"order": "spins opposed in all of the Co2–Co2 pairs at 2.33 Å, half of the Co1–Co2 pairs at 2.36 Å and all of the Co2–Co2 pairs at 6.23 Å", "energy_meV_per_magnetic_atom": 184}]}, "structure": {"cell": {"a": 4.651, "b": 8.194, "c": 12.466}, "sites": [["Hf", "8i", 0, 0, 0.3754], ["Co", "4a", 0, 0, 0], ["Co", "8e", 0.25, 0.25, 0], ["Cu", "16m", 0, 0.1615, 0.1745]], "relaxed_in": "r²SCAN", "starting_structure": "a guess, made by putting other elements into another crystal's structure, and relaxing or resizing it with learned potentials"}, "ground_state": {"method": "r²SCAN", "program": "dft", "energy_above_hull_meV_per_atom": 0}, "notes_on_the_results": {"notes": ["By their coarse meshes of k-points, the list's energies can be several meV off.", "The polarisation is averaged over about 0.1 eV, and is negative since it favours the minority spin.", "In a separate calculation of its elastic constants at 0 K, a strain lowered the structure's energy, so it came out mechanically unstable. These values are for it undistorted.", "This is the lowest state found from 12 collinear starts. The list's distances and energies, per Co, are from rougher runs with fewer k-points, on the structure relaxed from parallel spins. With the two compared states relaxed and with the full k-points, the best other state lies 11.1 meV per Co higher. The list leaves out further states, from +98 up."]}}